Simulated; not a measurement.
{"material": "Pmc2₁ InGaN₂(010) [wurtzite (10-10)] on P3₁21 GeO₂(10-10)", "family": "junctions of semiconductors and insulators", "design": {"substrate": "GeO2 P3_121", "film": "InGaN2", "fit": 1}, "method": "One abrupt interface between two stoichiometric slabs in vacuum, at 0 K, with the film strained to the substrate. Indices are on the axes of each space group's standard setting. Each crystal was relaxed beforehand in r²SCAN+rVV10 in VASP. The learned potential PET-MAD ranked its faces and endings, and with D3 chose the arrangement, and but for magnetic metals and some other magnets set the film's thinning and inner displacements and each slab's far face, which DFT holds as they are. r²SCAN+rVV10 in our DFT code (PAW, 480 eV, dipole correction) relaxed up to 6 Å on each side of the interface, and the same atoms of each slab alone, for up to three pairs of endings. The values are those of the pair with the highest work of separation less the cost of its two cuts, which is the potential's less what the bare slabs gain in DFT. That pair's bare substrate is then looked up in a table, made once beforehand, of the slabs that this library's calculations relaxed for the same cut of that face. The lowest in the same cell and on the same k-mesh is taken, unless one on another mesh, or in a smaller cell that tiles this one, is clearly lower. Any with more paired anions is passed over. The table's slab is run as it stands, in this cell and on this k-mesh, and here it's 0.51 J/m² lower than the search's own. So the work of separation, the substrate's bare levels and the dipole are that slab's. The bare film is the search's own, and may not be its lowest. The field that carries the joined cell's band edges to the interface is still fitted with the search's own slab. Band edges are those of the unstrained bulk crystals in HSE06, plus any spin–orbit shift, lined up by the atoms' potentials in each slab's middle, and followed to the interface along any field there. The spin–orbit shifts of GeO₂ and InGaN₂ are from r²SCAN in VASP.", "check_against_measurements": {"summary": "The valence offsets were compared with published measurements on 103 pairs, whatever face was measured, and the conduction offsets on 40, many of them derived from measured gaps. They were 0.91 and 0.93 eV off (root mean square). Half of the valence offsets were within 0.38 eV, but 19 missed by over 1 eV, and the worst by 3.9 eV. Sorted afterwards, those with a face that is said to be made neutral by a partly filled plane, or with a warning of a field, did no better than predicting no change, and those with a gap of over 6 eV were about 1.2 eV off. The work and the dipole are unchecked. About a fifth of the library was added after this comparison: most of its magnets, ordered alloys and semimetals, every crystal of over 24 atoms, and those with Pr, Nd or a noble gas.", "properties": {"valence offset": {"bar": "missed, with a mean error in a change of 0.92 eV, against a bar of 0.35 and 1.76 for predicting no change", "least_change_taken_as_resolved": "0.95 eV"}, "conduction offset": {"bar": "missed, with a mean error in a change of 0.70 eV, against a bar of 0.35 and 1.42 for predicting no change", "least_change_taken_as_resolved": "0.95 eV"}}}, "warnings": ["Under this face, InGaN₂'s ordered cell has planes with unlike shares of In and Ga, where a random alloy's are alike. So its bare levels and the values belong to this ordering and ending, and needn't be the alloy's.", "InGaN₂ is a small ordered cell, which stands for a crystal whose mixed atoms are usually disordered. Its gap and band edges may differ from a random one's by a few tenths of an eV.", "Nothing tests how far the two crystals would react in time, or whether this interface could be grown. Other faces, endings or oxygen contents can give very different values."], "caution": "Some of these results are doubtful; see the notes after them.", "substrate": {"formula": "GeO2", "space_group": "P3_121", "lattice_lengths_A": [4.927, 4.927, 5.651], "face": "(10-10)", "cells_in_the_ending": 1, "outer_planes_before_relaxing": "O, GeO at 0.5 Å, GeO at 1.2 Å, O at 1.6 Å", "on_the_relaxed_bare_face": "each element's outermost atom lies at a depth of 0.0 Å for O and 0.6 Å for Ge", "hse06_gap_eV": 5.43, "r2scan_rvv10_gap_without_spin_orbit_coupling_eV": 4.14, "spin_orbit_coupling_included": true, "bare_ionisation_energy_eV": 9.72, "bare_electron_affinity_eV": 4.28}, "film": {"formula": "InGaN2", "space_group": "Pmc2_1", "lattice_lengths_A": [3.341, 5.848, 5.45], "face": "(010)", "cells_in_the_ending": 1, "outer_planes_before_relaxing": "GaN, InN at 1.0 Å", "on_the_relaxed_bare_face": "each element's outermost atom lies at a depth of 0.0 Å for N, 0.4 Å for Ga and 0.9 Å for In", "note": "The lattice lengths are the unstrained crystal's, and the bare levels the strained film's.", "hse06_gap_eV": 1.59, "r2scan_rvv10_gap_without_spin_orbit_coupling_eV": 0.82, "spin_orbit_coupling_included": true, "bare_ionisation_energy_eV": 6.55, "bare_electron_affinity_eV": 4.96}, "fit": "3 cells of InGaN₂(010) on 2 of GeO₂(10-10), with [001] along [0001], in 55.7 Å² and 186 atoms; the film is strained by +3.7% and −1.7% in the plane and −0.4% along its normal", "values": {"valence_offset_eV": 2.28, "conduction_offset_eV": -1.55, "work_of_separation_J_per_m2": 1.89, "shortest_distance_across_A": 1.83, "interface_dipole_eV": -0.88, "alignment": "straddling (type I), with the lower conduction edge in InGaN₂ and the higher valence edge in InGaN₂"}, "standard_errors": {"valence_offset_eV": 0.02, "conduction_offset_eV": 0.02, "work_of_separation_J_per_m2": 0.01, "shortest_distance_across_A": 0.03, "interface_dipole_eV": 0.29}, "definitions": {"valence_offset_eV": "The film's valence edge less the substrate's.", "conduction_offset_eV": "The film's conduction edge less the substrate's.", "work_of_separation_J_per_m2": "The energy to part the interface into two relaxed slabs, with the film still strained.", "shortest_distance_across_A": "The shortest distance between an atom of the substrate and one of the film.", "interface_dipole_eV": "How far joining raises the film's levels against the substrate's, from where a common vacuum level puts them.", "standard_errors": "Rough allowances for tied endings or joined cells, a field in a slab, charge in r²SCAN's bands or a semimetal's gap on the k-mesh. They aren't statistical, and leave out the method's own error."}, "search": ["the learned potential PET-MAD, with D3's dispersion, relaxed 64 placings of 4 pairs of endings, and has a work of separation of 2.33 J/m² for this one, against its own bare slabs", "GeO₂ ends, before relaxing and in one cell of its face, in O, GeO at 0.5 Å, GeO at 1.2 Å, O at 1.6 Å", "InGaN₂ ends, before relaxing and in one cell of its face, in GaN, InN at 1.0 Å", "InGaN₂'s indices are on its ordered cell's axes, and its (010) is the (10-10) face of its parent wurtzite"], "other_endings": ["with InGaN₂ ending in InN, GaN at 1.0 Å, GaN at 2.8 Å, the search's own cells rank 0.06 J/m² behind in the same DFT, and that pair was taken no further", "with GeO₂ ending in O, Ge at 0.4 Å, O at 0.7 Å, O at 1.7 Å and InGaN₂ ending in InN, GaN at 1.0 Å, GaN at 2.8 Å, the search's own cells rank 1.08 J/m² behind in the same DFT, and that pair was taken no further", "another pair of endings ties with the first, in this ranking or in the potential's alone, so its values could have come first"], "bonding": "shortest distance across 1.83 Å (Ga–O, the film's atom first); contacts within 1.17 times their covalent radii and 0.7 Å of both atoms' shortest: Ga–O 3.6 per nm² at 1.83–1.84 Å, N–Ge 3.6 per nm² at 1.85–1.87 Å", "structure": {"cell_A": [[0.0, 5.651, 0.0], [-9.855, 0.0, 0.0], [0.0, 0.0, 56.0]], "symbols": "O Ge O O O Ge Ge O O O Ge O O O Ge Ge O O O Ge O O O Ge Ge O O O Ge O O O Ge Ge O O O Ge O O O Ge Ge O O O Ge O O O Ge Ge O O O Ge O O O Ge Ge O O O Ge O O O Ge Ge O O O Ge O O O Ge Ge O O O Ge O O O Ge Ge O O N Ga N In In N Ga N N Ga N In In N Ga N N Ga N In In N Ga N N Ga N In In N Ga N N Ga N In In N Ga N N Ga N In In N Ga N N Ga N In In N Ga N N Ga N In In N Ga N N Ga N In In N Ga N N Ga N In In N Ga N N Ga N In In N Ga N N Ga N In In N Ga N", "substrate_atoms": 90, "positions_from_the_learned_potential_A": [[-1.49, 0.48, 6.73], [-5.71, 1.82, 7.63], [-0.94, 3.28, 6.69], [-4.06, 1.38, 7.98], [-3.21, 4.32, 8.11], [-1.56, 4.62, 7.62], [-4.01, 5.58, 8.99], [-0.71, 4.97, 9.15], [-1.47, 2.23, 9.17], [-3.31, 0.4, 10.5], [-2.27, 1.8, 10.65], [-3.22, 3.22, 11.0], [-1.17, 1.4, 11.95], [-0.56, 4.26, 12.3], [-3.83, 3.77, 12.54], [-1.36, 0.0, 12.99], [-3.02, 5.16, 13.23], [-3.63, 2.37, 13.58], [-0.74, 0.49, 14.55], [-4.66, 1.88, 14.9], [-0.74, 3.28, 15.25], [-3.63, 1.4, 16.22], [-3.02, 4.26, 16.57], [-1.36, 3.77, 16.81], [-3.83, 0.0, 17.26], [-0.56, 5.16, 17.5], [-1.17, 2.37, 17.85], [-3.2, 0.49, 18.82], [-2.2, 1.88, 19.17], [-3.2, 3.28, 19.52], [-1.17, 1.4, 20.49], [-0.56, 4.26, 20.84], [-3.83, 3.77, 21.07], [-1.37, 5.64, 21.49], [-3.03, 5.18, 21.73], [-3.72, 2.48, 22.27], [-0.62, 0.45, 22.97], [-4.92, 2.08, 23.5], [-0.99, 3.36, 23.64], [-4.24, 1.76, 25.07], [-2.06, 5.55, 25.07], [-1.33, 3.97, 25.23], [-3.46, 0.47, 25.94], [-9.67, 4.31, 26.2], [-2.18, 2.86, 26.2], [-6.41, 0.48, 6.73], [-0.78, 1.82, 7.63], [-5.86, 3.28, 6.69], [-8.99, 1.38, 7.98], [-8.13, 4.32, 8.11], [-6.49, 4.62, 7.62], [-8.94, 5.58, 8.99], [-5.63, 4.97, 9.15], [-6.39, 2.23, 9.17], [-8.24, 0.4, 10.5], [-7.2, 1.8, 10.65], [-8.15, 3.22, 11.0], [-6.1, 1.4, 11.95], [-5.49, 4.26, 12.3], [-8.75, 3.77, 12.54], [-6.29, 0.0, 12.99], [-7.95, 5.16, 13.23], [-8.56, 2.37, 13.58], [-5.66, 0.49, 14.55], [-9.59, 1.88, 14.9], [-5.66, 3.28, 15.25], [-8.56, 1.4, 16.22], [-7.95, 4.26, 16.57], [-6.29, 3.77, 16.81], [-8.75, 0.0, 17.26], [-5.49, 5.16, 17.5], [-6.1, 2.37, 17.85], [-8.13, 0.49, 18.82], [-7.13, 1.88, 19.17], [-8.13, 3.28, 19.52], [-6.1, 1.4, 20.49], [-5.49, 4.26, 20.84], [-8.75, 3.77, 21.07], [-6.28, 0.0, 21.53], [-7.94, 5.17, 21.72], [-8.59, 2.46, 22.25], [-5.68, 0.57, 23.06], [-9.79, 1.97, 23.42], [-5.92, 3.51, 23.72], [-9.34, 1.66, 25.08], [-7.33, 5.59, 25.21], [-6.15, 4.28, 25.3], [-8.82, 0.3, 26.04], [-4.6, 4.77, 25.98], [-6.81, 3.1, 26.35], [-6.14, 3.67, 49.31], [-6.14, 5.44, 48.97], [-4.5, 0.63, 48.4], [-4.5, 2.8, 48.4], [-4.5, 5.57, 46.26], [-4.5, 3.39, 46.25], [-6.14, 2.8, 45.34], [-6.14, 0.81, 45.24], [-6.14, 3.63, 43.57], [-6.14, 5.61, 43.47], [-4.5, 0.58, 42.55], [-4.5, 2.78, 42.5], [-4.5, 5.61, 40.48], [-4.5, 3.4, 40.42], [-6.14, 2.79, 39.51], [-6.14, 0.81, 39.41], [-6.14, 3.63, 37.75], [-6.14, 5.61, 37.65], [-4.5, 0.58, 36.73], [-4.5, 2.78, 36.67], [-4.5, 5.61, 34.66], [-4.5, 3.4, 34.6], [-6.14, 2.79, 33.69], [-6.14, 0.81, 33.58], [-6.13, 3.63, 31.92], [-6.13, 5.61, 31.83], [-4.47, 0.55, 30.93], [-4.49, 2.73, 30.84], [-4.55, 5.52, 28.86], [-4.46, 3.38, 28.75], [-6.18, 2.67, 28.0], [-6.16, 0.83, 28.07], [-9.43, 3.67, 49.31], [-9.43, 5.44, 48.97], [-7.79, 0.63, 48.4], [-7.78, 2.8, 48.4], [-7.79, 5.57, 46.26], [-7.78, 3.39, 46.25], [-9.43, 2.8, 45.34], [-9.43, 0.81, 45.24], [-9.43, 3.63, 43.57], [-9.43, 5.61, 43.47], [-7.78, 0.58, 42.55], [-7.78, 2.78, 42.5], [-7.78, 5.61, 40.48], [-7.78, 3.4, 40.42], [-9.43, 2.79, 39.51], [-9.43, 0.81, 39.41], [-9.43, 3.63, 37.75], [-9.43, 5.61, 37.65], [-7.78, 0.58, 36.73], [-7.78, 2.78, 36.67], [-7.78, 5.61, 34.66], [-7.78, 3.4, 34.6], [-9.43, 2.79, 33.69], [-9.43, 0.81, 33.58], [-9.45, 3.64, 31.95], [-9.45, 5.61, 31.83], [-7.81, 0.59, 31.0], [-7.8, 2.77, 30.9], [-7.75, 5.61, 28.97], [-7.84, 3.46, 28.87], [-9.38, 2.89, 27.87], [-9.31, 0.94, 27.71], [-2.86, 3.67, 49.31], [-2.86, 5.44, 48.97], [-1.22, 0.63, 48.4], [-1.21, 2.8, 48.4], [-1.22, 5.57, 46.26], [-1.21, 3.39, 46.25], [-2.86, 2.8, 45.34], [-2.86, 0.81, 45.24], [-2.86, 3.63, 43.57], [-2.86, 5.61, 43.47], [-1.21, 0.58, 42.55], [-1.21, 2.78, 42.5], [-1.21, 5.61, 40.48], [-1.21, 3.4, 40.42], [-2.86, 2.79, 39.51], [-2.86, 0.81, 39.41], [-2.86, 3.63, 37.75], [-2.86, 5.61, 37.65], [-1.21, 0.58, 36.73], [-1.21, 2.78, 36.67], [-1.21, 5.61, 34.66], [-1.21, 3.4, 34.6], [-2.86, 2.79, 33.69], [-2.86, 0.81, 33.58], [-2.85, 3.62, 31.91], [-2.84, 5.61, 31.81], [-1.21, 0.57, 30.81], [-1.2, 2.78, 30.85], [-1.19, 5.62, 28.68], [-1.18, 3.43, 28.78], [-2.82, 2.75, 27.92], [-2.96, 0.79, 27.72]], "relaxed_positions_A": [[-1.49, 0.48, 6.73], [-5.71, 1.82, 7.63], [-0.94, 3.28, 6.69], [-4.06, 1.38, 7.98], [-3.21, 4.32, 8.11], [-1.56, 4.62, 7.62], [-4.01, 5.58, 8.99], [-0.71, 4.97, 9.15], [-1.47, 2.23, 9.17], [-3.31, 0.4, 10.5], [-2.27, 1.8, 10.65], [-3.22, 3.22, 11.0], [-1.17, 1.4, 11.95], [-0.56, 4.26, 12.3], [-3.83, 3.77, 12.54], [-1.36, 0.0, 12.99], [-3.02, 5.16, 13.23], [-3.63, 2.37, 13.58], [-0.74, 0.49, 14.55], [-4.66, 1.88, 14.9], [-0.74, 3.28, 15.25], [-3.63, 1.4, 16.22], [-3.02, 4.26, 16.57], [-1.36, 3.77, 16.81], [-3.83, 0.0, 17.26], [-0.56, 5.16, 17.5], [-1.17, 2.37, 17.85], [-3.2, 0.49, 18.82], [-2.2, 1.88, 19.17], [-3.2, 3.28, 19.52], [-1.17, 1.4, 20.49], [-0.56, 4.26, 20.84], [-3.83, 3.77, 21.07], [-1.37, 5.64, 21.5], [-3.03, 5.18, 21.72], [-3.72, 2.47, 22.25], [-0.61, 0.46, 22.97], [-4.92, 2.1, 23.49], [-0.99, 3.37, 23.61], [-4.24, 1.78, 25.07], [-2.06, 5.56, 25.04], [-1.33, 3.99, 25.21], [-3.46, 0.48, 25.93], [-9.66, 4.33, 26.15], [-2.17, 2.87, 26.18], [-6.41, 0.48, 6.73], [-0.78, 1.82, 7.63], [-5.86, 3.28, 6.69], [-8.99, 1.38, 7.98], [-8.13, 4.32, 8.11], [-6.49, 4.62, 7.62], [-8.94, 5.58, 8.99], [-5.63, 4.97, 9.15], [-6.39, 2.23, 9.17], [-8.24, 0.4, 10.5], [-7.2, 1.8, 10.65], [-8.15, 3.22, 11.0], [-6.1, 1.4, 11.95], [-5.49, 4.26, 12.3], [-8.75, 3.77, 12.54], [-6.29, 0.0, 12.99], [-7.95, 5.16, 13.23], [-8.56, 2.37, 13.58], [-5.66, 0.49, 14.55], [-9.59, 1.88, 14.9], [-5.66, 3.28, 15.25], [-8.56, 1.4, 16.22], [-7.95, 4.26, 16.57], [-6.29, 3.77, 16.81], [-8.75, 0.0, 17.26], [-5.49, 5.16, 17.5], [-6.1, 2.37, 17.85], [-8.13, 0.49, 18.82], [-7.13, 1.88, 19.17], [-8.13, 3.28, 19.52], [-6.1, 1.4, 20.49], [-5.49, 4.26, 20.84], [-8.75, 3.77, 21.07], [-6.28, 0.0, 21.53], [-7.94, 5.18, 21.72], [-8.58, 2.46, 22.23], [-5.68, 0.58, 23.06], [-9.78, 1.98, 23.41], [-5.92, 3.52, 23.7], [-9.32, 1.68, 25.07], [-7.33, 5.6, 25.17], [-6.15, 4.3, 25.29], [-8.81, 0.31, 26.02], [-4.58, 4.76, 25.93], [-6.81, 3.12, 26.33], [-6.13, 3.66, 49.29], [-6.14, 5.44, 48.95], [-4.5, 0.62, 48.39], [-4.49, 2.8, 48.38], [-4.49, 5.56, 46.24], [-4.49, 3.38, 46.23], [-6.13, 2.79, 45.33], [-6.14, 0.8, 45.22], [-6.13, 3.63, 43.55], [-6.13, 5.61, 43.45], [-4.49, 0.57, 42.54], [-4.49, 2.77, 42.48], [-4.49, 5.6, 40.47], [-4.49, 3.4, 40.41], [-6.13, 2.78, 39.49], [-6.13, 0.8, 39.39], [-6.13, 3.63, 37.73], [-6.13, 5.61, 37.63], [-4.49, 0.57, 36.71], [-4.49, 2.77, 36.66], [-4.49, 5.6, 34.64], [-4.49, 3.4, 34.58], [-6.13, 2.78, 33.67], [-6.13, 0.8, 33.57], [-6.12, 3.62, 31.9], [-6.12, 5.6, 31.82], [-4.47, 0.55, 30.92], [-4.48, 2.73, 30.82], [-4.54, 5.52, 28.84], [-4.45, 3.36, 28.73], [-6.17, 2.65, 27.98], [-6.15, 0.8, 28.0], [-9.42, 3.66, 49.29], [-9.42, 5.44, 48.95], [-7.78, 0.62, 48.39], [-7.78, 2.8, 48.38], [-7.78, 5.56, 46.24], [-7.78, 3.38, 46.23], [-9.42, 2.79, 45.33], [-9.42, 0.8, 45.22], [-9.42, 3.63, 43.55], [-9.42, 5.61, 43.45], [-7.78, 0.57, 42.54], [-7.78, 2.77, 42.48], [-7.78, 5.6, 40.47], [-7.78, 3.4, 40.41], [-9.42, 2.78, 39.49], [-9.42, 0.8, 39.39], [-9.42, 3.63, 37.73], [-9.42, 5.61, 37.63], [-7.78, 0.57, 36.71], [-7.78, 2.77, 36.66], [-7.78, 5.6, 34.64], [-7.78, 3.4, 34.58], [-9.42, 2.78, 33.67], [-9.42, 0.8, 33.57], [-9.44, 3.64, 31.93], [-9.44, 5.61, 31.81], [-7.8, 0.58, 30.99], [-7.79, 2.76, 30.89], [-7.74, 5.6, 28.95], [-7.82, 3.45, 28.86], [-9.36, 2.87, 27.88], [-9.3, 0.93, 27.7], [-2.85, 3.66, 49.29], [-2.85, 5.44, 48.95], [-1.21, 0.62, 48.39], [-1.21, 2.8, 48.38], [-1.21, 5.56, 46.24], [-1.21, 3.38, 46.23], [-2.85, 2.79, 45.33], [-2.85, 0.8, 45.22], [-2.85, 3.63, 43.55], [-2.85, 5.61, 43.45], [-1.21, 0.57, 42.54], [-1.21, 2.77, 42.48], [-1.21, 5.6, 40.47], [-1.21, 3.4, 40.41], [-2.85, 2.78, 39.49], [-2.85, 0.8, 39.39], [-2.85, 3.63, 37.73], [-2.85, 5.61, 37.63], [-1.21, 0.57, 36.71], [-1.21, 2.77, 36.66], [-1.21, 5.6, 34.64], [-1.21, 3.4, 34.58], [-2.85, 2.78, 33.67], [-2.85, 0.8, 33.57], [-2.85, 3.62, 31.9], [-2.84, 5.6, 31.79], [-1.2, 0.57, 30.79], [-1.2, 2.78, 30.84], [-1.19, 5.62, 28.66], [-1.17, 3.42, 28.76], [-2.81, 2.75, 27.9], [-2.95, 0.78, 27.7]], "largest_force_eV_per_A": 0.048}, "notes_on_the_results": {"warnings": ["The joined cell has rearranged, moving an atom of O in GeO₂ by 1.6 Å, and another search could end elsewhere.", "Alone, the slab of GeO₂ has rearranged, moving an atom of O by 2.2 Å. Its bare levels are that slab's, and the work is measured against it.", "The method joins the film to the table's slab again only where under 0.5 J/m² of work is left, so this joined cell is the search's own, and may not be the lowest. A lower one would have a higher work, and could have another line-up and dipole.", "The comparison with measurements had each search's own bare slabs and joined cell, so it doesn't test a work that is found this way."]}, "run_times": ["structure search with the learned potential PET-MAD and D3 (186 atoms): 750 s on 16 vCPUs (AMD EPYC).", "r²SCAN+rVV10 potentials and edges of a bulk crystal in our DFT code, 2 runs (8 to 9 atoms): 4 s each on 16 vCPUs (AMD EPYC).", "HSE06 band edges of a bulk crystal in our DFT code, 2 runs (8 to 9 atoms): 9 to 22 s each on 16 vCPUs (AMD EPYC).", "r²SCAN+rVV10 relaxation of a slab in our DFT code, 7 runs (90 to 186 atoms): 76 to 781 s each on 16 vCPUs (Intel Xeon).", "r²SCAN+rVV10 single point of a slab in our DFT code, 7 runs (90 to 186 atoms): 26 to 333 s each on 16 vCPUs (AMD EPYC, Intel Xeon).", "r²SCAN+rVV10 single point of the table's slab in our DFT code (90 atoms): 41 s on 16 vCPUs (Intel Xeon).", "HSE06 band edges of GeO₂, at listed points and over the zone, in our DFT code (9 atoms): 12 s on 16 vCPUs (Intel Xeon).", "HSE06 band edges of InGaN₂, at listed points and over the zone, in our DFT code (8 atoms): 9 s on 16 vCPUs (AMD EPYC)."]}